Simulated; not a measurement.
{"material": "amorphous Ge₂₉Si₂₀Se₅₁", "family": "chalcogenide glasses", "design": {"Ge": 29, "As": 0, "Sb": 0, "Si": 20, "Ga": 0, "chalcogens": {"Se": 100}}, "nominal_atomic_percent": {"Ge": 29, "Si": 20, "Se": 51.0}, "method": "One small cell of this glass, which a learned potential quenched from the melt. r²SCAN-D3 in the DFT code relaxed the atoms without spin, in a cell whose volume the potential had set, and HSE06 was run on the result. A gap lies between a cell's highest filled and lowest empty levels at Γ. The gap without tail states leaves about four orbitals per hundred atoms out of each band. The formation energy is from the elements' crystals, with no correction. The quench is many orders of magnitude faster than any real melt's, and the glass has no hydrogen or pores, so a deposited film may be denser or lighter. This composition may crystallise or unmix when it is really melted. In tests r²SCAN-D3 lowered the potential's resting cells by 20 to 75 meV/atom, so the potential's structures are approximate.", "check_against_measurements": "None of these values has been checked against measurements.", "atoms_in_the_cell": {"Ge": 24, "Se": 41, "Si": 16}, "shows_crystalline_order": false, "formation_energy_ev_per_atom": -0.179, "r2scan_gap_ev": 0.707, "r2scan_gap_without_tail_states_ev": 1.676, "hse06_gap_ev": 1.034, "hse06_gap_without_tail_states_ev": 2.076, "relaxation": {"converged": true, "steps": 9, "energy_change_ev": -2.351, "largest_force_left_ev_per_angstrom": 0.04}, "structure_from_the_learned_potential": {"cubic_cell_side_angstrom": 13.207, "positions_angstrom": {"Ge": [[2.767, 0.419, 4.098], [0.727, 6.704, 0.092], [1.527, 12.136, 12.762], [12.658, 2.935, 12.546], [4.51, 2.184, 7.716], [12.233, 3.381, 3.334], [5.688, 5.022, 9.946], [1.119, 7.654, 8.673], [4.007, 8.188, 12.396], [12.544, 10.513, 9.406], [7.019, 8.562, 0.84], [11.102, 5.19, 7.193], [1.978, 12.867, 8.797], [2.432, 9.919, 11.668], [1.85, 5.18, 8.775], [6.211, 9.067, 11.63], [6.766, 7.313, 9.905], [11.904, 7.417, 7.925], [12.839, 4.286, 5.699], [0.302, 12.512, 10.628], [4.0, 5.75, 11.666], [0.732, 3.205, 7.642], [8.443, 9.503, 7.406], [7.919, 2.201, 6.327]], "Se": [[5.465, 11.46, 9.909], [8.259, 12.717, 6.694], [6.057, 1.594, 4.752], [0.953, 4.61, 1.905], [5.495, 5.363, 3.501], [10.05, 9.6, 1.421], [13.0, 11.669, 1.146], [6.434, 8.249, 7.752], [10.417, 6.195, 3.158], [4.179, 4.843, 7.999], [5.252, 11.258, 5.843], [11.885, 13.195, 7.261], [8.989, 5.804, 6.279], [7.634, 12.033, 2.833], [1.833, 4.839, 11.153], [11.729, 8.552, 5.819], [3.323, 1.416, 10.012], [1.799, 11.448, 4.769], [0.275, 1.17, 3.735], [9.801, 2.042, 4.642], [0.406, 8.293, 2.412], [7.524, 2.853, 1.401], [2.891, 9.283, 7.96], [11.076, 11.632, 4.304], [5.004, 0.134, 0.04], [10.284, 3.355, 8.566], [11.904, 1.121, 10.697], [9.072, 6.674, 10.266], [4.071, 10.635, 2.06], [10.41, 10.107, 10.485], [7.397, 6.226, 0.181], [2.372, 1.761, 6.486], [6.805, 1.883, 10.907], [11.497, 6.605, 13.055], [1.287, 6.003, 5.443], [8.193, 8.91, 4.657], [3.857, 8.194, 4.995], [0.51, 8.648, 10.885], [1.479, 1.532, 0.193], [4.369, 3.893, 0.225], [11.167, 1.843, 1.081]], "Si": [[10.013, 8.358, 9.085], [12.055, 1.932, 8.493], [3.201, 10.858, 9.583], [9.932, 7.429, 5.021], [4.619, 8.472, 1.465], [6.196, 4.738, 1.411], [1.545, 6.377, 3.203], [11.388, 7.736, 1.801], [6.765, 12.659, 4.869], [6.003, 2.188, 13.051], [3.854, 6.951, 3.064], [10.248, 0.081, 5.644], [5.129, 0.304, 10.962], [3.75, 10.386, 4.315], [13.059, 0.677, 1.552], [9.279, 10.546, 3.406]]}}, "structure_relaxed_by_dft": {"cubic_cell_side_angstrom": 13.207, "positions_angstrom": {"Ge": [[2.502, 0.497, 4.197], [0.809, 6.55, 0.205], [1.783, 12.109, 12.603], [12.224, 2.69, 12.362], [4.594, 2.154, 7.901], [12.325, 3.543, 3.167], [5.787, 5.083, 10.067], [1.119, 7.543, 8.739], [3.832, 8.07, 12.515], [12.456, 10.317, 9.279], [7.01, 8.898, 1.101], [11.191, 5.225, 7.133], [2.097, 12.509, 8.556], [2.172, 9.738, 11.816], [1.854, 5.063, 8.782], [6.094, 8.861, 11.853], [6.761, 7.413, 9.899], [11.892, 7.501, 7.988], [12.866, 4.308, 5.561], [0.451, 12.194, 10.446], [3.897, 5.734, 11.565], [0.758, 3.162, 7.468], [8.759, 9.843, 7.52], [7.778, 2.438, 5.915]], "Se": [[5.362, 11.211, 10.361], [8.201, 13.087, 6.547], [5.976, 1.615, 4.278], [1.296, 4.562, 2.079], [5.427, 5.402, 3.508], [10.392, 9.624, 1.465], [0.267, 11.647, 1.244], [6.631, 8.816, 7.992], [10.276, 6.164, 3.173], [4.214, 4.72, 8.143], [5.443, 11.337, 5.718], [11.936, 13.204, 7.073], [8.951, 5.831, 6.393], [7.799, 12.055, 2.699], [1.756, 4.639, 11.148], [11.757, 8.428, 5.766], [3.259, 1.146, 9.933], [1.807, 11.49, 5.054], [0.075, 1.203, 3.666], [9.861, 2.147, 4.47], [0.417, 8.204, 2.457], [7.514, 3.156, 1.195], [3.225, 8.71, 8.336], [11.085, 11.618, 4.331], [4.729, 0.423, 0.255], [10.474, 3.396, 8.574], [11.982, 0.843, 10.472], [9.033, 6.699, 10.276], [3.78, 10.621, 2.127], [10.268, 10.262, 10.411], [7.245, 6.557, 0.173], [2.631, 2.136, 6.344], [6.693, 1.688, 10.922], [11.559, 6.411, 13.176], [1.365, 6.035, 5.565], [8.201, 8.936, 4.618], [3.962, 8.322, 5.156], [0.313, 8.474, 10.879], [1.18, 1.844, 0.054], [4.327, 4.037, 0.231], [10.962, 1.296, 0.808]], "Si": [[9.934, 8.409, 9.113], [12.153, 1.87, 8.43], [3.105, 10.587, 9.751], [9.876, 7.394, 5.053], [4.638, 8.553, 1.527], [6.131, 5.0, 1.372], [1.655, 6.386, 3.358], [11.417, 7.6, 1.861], [6.8, 12.784, 4.647], [5.934, 2.306, 12.994], [3.884, 7.142, 3.203], [10.278, 0.21, 5.514], [4.943, 0.167, 11.184], [3.73, 10.475, 4.391], [13.029, 0.62, 1.406], [9.36, 10.493, 3.367]]}}, "run_times": ["a learned potential's quench at 0.5 K/ps in LAMMPS, 4 melts to a run, 4 runs (400 atoms): 6,989 to 7,044 s each on 4 vCPUs (AMD EPYC).", "a learned potential's quench of 6 small cells in LAMMPS (80 atoms): 235 s on 4 vCPUs (AMD EPYC).", "r²SCAN-D3 relaxation, 6 runs (79 to 81 atoms): 69 to 593 s each on 16 vCPUs (AMD EPYC, Intel Xeon).", "r²SCAN-D3 single point, 6 runs (79 to 81 atoms): 9 to 17 s each on 16 vCPUs (AMD EPYC).", "HSE06 single point, 6 runs (79 to 81 atoms): 34 to 43 s each on 16 vCPUs (AMD EPYC)."]}